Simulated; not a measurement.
{"formula": "Ba2AuAl7", "space_group": "P4mm", "property": "Bader charges", "method": {"name": "r²SCAN, with Bader's analysis of the density", "program": "our DFT code", "known_error": "In our tests on over 100 crystals, our DFT code's and VASP's mean charges of an element differed by 0.01 e in the median, and by about 0.3 e at most, in perchlorates, where our DFT code's match a calculation with all the electrons."}, "notes": ["Sites are numbered by element in the order of the structure's list, and are given only where an element's atoms differ by 0.05 e or more.", "A Bader charge is not an oxidation state: in a salt it's usually smaller, and in an alloy it also counts how the atoms share the space.", "Our own script averages the atoms' charges, and gives any maximum of the density on a bond between two like atoms of a non-metal or metalloid to those atoms.", "Electrons between the atoms, as in an electride, count as an atom's unless the density has a maximum there.", "The values leave out spin–orbit coupling."], "caution": "The crystal's structure or ground state is in some doubt; see the notes after the results.", "structure": {"cell": {"a": 4.529, "c": 11.325}, "sites": [["Ba", "1a", 0, 0, 0], ["Ba", "1b", 0.5, 0.5, 0.4991], ["Au", "1a", 0, 0, 0.3688], ["Al", "1a", 0, 0, 0.6044], ["Al", "1b", 0.5, 0.5, 0.1157], ["Al", "1b", 0.5, 0.5, 0.8749], ["Al", "2c", 0.5, 0, 0.2511], ["Al", "2c", 0.5, 0, 0.7431]], "relaxed_in": "r²SCAN", "starting_structure": "a guess, made by putting other elements into another crystal's structure, and relaxing or resizing it with learned potentials"}, "values": {"mean_charges_e": {"Ba": 1.16, "Au": -2.55, "Al": 0.03}, "charges_of_unlike_sites_e": {"Ba1": 1.13, "Ba2": 1.19, "Al1": 0.13, "Al2": -0.62, "Al3": -0.51, "Al4": 0.8, "Al5": -0.18}, "mean_basin_volumes_Å3": {"Ba": 26.2, "Au": 35.9, "Al": 20.6}}, "ground_state": {"method": "r²SCAN", "program": "our DFT code", "energy_above_hull_meV_per_atom": 0, "magnetic_order": "none"}, "notes_on_the_results": {"notes": ["The remaining notes are on the crystal's structure and ground state.", "Learned potentials relaxed some other structures of this formula and put them higher, and DFT didn't calculate them, so one may still be lower."]}, "run_times": {"this_property": ["Our DFT code, r²SCAN single point with Bader charges (10 atoms, 384 k-points): 13 s on 4 vCPUs (AMD EPYC)."]}}